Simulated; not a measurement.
{"property": "cleavage", "host": "PbS", "host_structure": "rock-salt", "plane": "(1 0 0)", "series": ["The cleavage of rock-salt PbS", "The cleavage of rock-salt crystals on (1 0 0)"], "definition": "The work of separation is the energy to part the crystal at a cut, per unit area, and so is the sum of the two new faces' energies. The rigid one moves the two sides apart with no atom relaxed, and the traction is its slope with the opening. The cut is the one with the lowest relaxed work that was found in the plane's own cell, and the lowest work also counts any wider cell that was searched. Griffith's toughness is the stress intensity at which a sharp mode-I crack on this plane releases the lowest work, by anisotropic elasticity in plane strain. It is given as a range over the directions of the crack's front. It leaves out lattice trapping and plastic flow, so a ductile metal's real toughness is far higher. The z axis is the plane's normal, so a slab's upper face is (1 0 0).", "method": "r²SCAN in VASP 6.6.1 (a patched build), on 12 atoms that are 17.9 Å thick, in a cell of 4.23 × 4.23 Å, with about 12.5 Å of vacuum once they're apart. The learned potential PET-MAD ranked 2 cuts of the plane's own cell, and searched the lowest for other forms, in 34 relaxations from shakes and bursts of heat. It searched 2 doubled cells and the 2×2 one likewise, for reconstructions and stepped cuts, in 1056 more. r²SCAN then relaxed the starts that are listed, and every value and structure here is DFT's. No atom was added or removed, and a reconstruction of a longer period would be missed. Proposed forms in which a layer peels off were left out, since in a metastable crystal they begin another phase. So were clean faces on which the search's heat or hard shakes had put an atom on another element's site, or sunk one metal below another, which takes diffusion. The slab's middle, with 4 of its atoms, was held as in the crystal. The rest was relaxed on 32 k-points, and the energy is on 81 k-points, with Gaussian smearing of 0.1 eV and, where its faces differ, a dipole correction. A relaxation had that only if the slab has a gap and its two vacuum levels differ by over 1 eV. The closed cell has the same points in the plane, and its cut was opened by lengthening its third vector, with fewer points along that as it opens. All values are from plane waves to 600 eV and the PAW datasets Pb_d_GW and S_h (but Pb_d in HSE06). Stresses were corrected for the basis's Pulay stress. Moments, parallel on each face, were tried on the atoms that lose bonds, in the rigid cut and in any low slab with a gap under 0.6 eV. A magnetic state is given if it's over 4 meV lower, so where moments are just setting in, a traction can be too high by a few per cent of the peak. PBEsol and r²SCAN+rVV10 repeated the key energies, and the traction at r²SCAN's peak, as single points on its structures, strained to their own lattices, but for r²SCAN+rVV10, which is on r²SCAN's. HSE06 repeated the relaxed work on the unstrained structures and 16 k-points, with r²SCAN's change to the finer mesh added. The other functionals had the starting moments of r²SCAN's magnetic states, and tried no others. Bader's charges are from critic2. Neighbours are listed out to 3.65 Å, or to 1.22 times the nearest one's distance if that is more, and gaps are those on the k-mesh. There is no spin–orbit coupling, zero-point motion or temperature.", "known_errors": "On the cases calculated so far, the main method missed its check against published measurements, most of them taken from abstracts or at second hand: Griffith's toughness was off by 31% (0.18 MPa√m) at the median of 37 measured planes of brittle crystals, and too low in 25, and the order was right in 92% of the pairs whose measurements differ by over 30%. The plane of lowest toughness was one that is seen to cleave most readily in 36 of 47 crystals. In a sample of planes, a finer k-mesh or a thicker slab moved the work by under 1%, but by 3% where a face reconstructs deeply. Single points in a second code, our DFT code, on the same structures gave most works within 2%, and all within about 4%. With dispersion a slab still attracts its images: twice the vacuum raised such functionals' works by up to 0.013 J/m², which is 3% of a layered crystal's. A harder search of the wider cells was then added wherever a wider form competes, except in metallic elements, but such a plane may have a still lower one. The traction is that of the cut of the lowest rigid work, and on the learned potential another cut's peak is over 10% lower in 4% of planes.", "doubts": ["Some of these results are doubtful; see the notes after them."], "rigid_work_of_separation_J_per_m2": {"r2SCAN": 0.641, "PBEsol": 0.648, "r2SCAN+rVV10": 0.919}, "relaxed_work_of_separation_J_per_m2": {"r2SCAN": 0.462, "PBEsol": 0.532, "r2SCAN+rVV10": 0.747, "HSE06": 0.342}, "agreement_on_the_lowest_work": "The methods span 0.405 J/m², or 78% of their mean size.", "peak_traction_GPa": {"r2SCAN": 4.69, "PBEsol": 5.25, "r2SCAN+rVV10": 5.63}, "agreement_on_the_traction": "The methods span 0.94 GPa, or 18% of their mean size.", "opening_at_the_peak_r2SCAN_ang": 0.45, "Griffith_toughness_r2SCAN_MPa_sqrt_m": [0.206, 0.208], "stiffness_along_the_normal_r2SCAN_GPa": 138, "cut": {"bonds_broken_in_the_cell": "2 Pb–S of 2.99 Å", "outermost_atoms": "1 Pb + 1 S on both faces", "gap_between_its_atomic_planes_ang": 2.99, "bonds_broken_per_nm2": 11.2, "rigid_work_per_broken_bond_r2SCAN_eV": 0.36}, "perfect_crystal_r2SCAN": {"space_group": "Fm-3m (225)", "conventional_cell_to_which_the_indices_refer": {"a_ang": 5.978}, "gap_eV": 0.71, "atoms": [{"element": "Pb", "neighbours_ang": "6 S at 2.989", "bader_charge_e": 1.06}, {"element": "S", "neighbours_ang": "6 Pb at 2.989", "bader_charge_e": -1.06}]}, "starts_on_the_coarser_mesh_r2SCAN": [{"start": "the rigid cut", "work_J_per_m2": 0.46, "ended": "as the one given"}, {"start": "a shake of the best", "work_J_per_m2": 0.46}, {"start": "the potential's lowest", "cells": 2, "work_J_per_m2": 0.46}], "relaxed_slab_r2SCAN": {"slab_gap_eV": 1.38, "ionisation_energy_of_the_highest_filled_level_which_may_be_a_surface_state_eV": 4.57, "outermost_atoms_of_either_face": [{"element": "Pb", "depth_ang": 0.0, "moved_outwards_ang": -0.01, "moved_sideways_ang": 0.0, "neighbours_ang": "1 S at 2.753, 4 S at 2.990", "bader_charge_e": 1.05}, {"element": "S", "depth_ang": 0.07, "moved_outwards_ang": -0.08, "moved_sideways_ang": 0.0, "neighbours_ang": "1 Pb at 2.754, 4 Pb at 2.990", "bader_charge_e": -1.06}], "structure": {"cell_ang": [[4.227, 0.0, 0.0], [0.0, 4.227, 0.0], [0.0, 0.0, 27.4]], "atoms_ang": ["Pb 2.113 2.113 6.260", "S -4.227 0.000 6.327", "Pb 4.227 4.227 9.081", "S -2.113 2.113 9.014", "Pb 6.340 6.340 12.228", "S 0.000 4.227 12.228", "Pb 8.454 8.454 15.216", "S 2.113 6.340 15.216", "Pb 10.567 10.567 18.363", "S 4.227 8.454 18.430", "Pb 12.680 12.680 21.184", "S 6.340 10.567 21.117"]}}, "notes_on_the_results": {"doubts": ["The clean slab's relaxation reaches its held middle, whose bonds changed by up to 7.5% and whose forces reach 0.4 eV/Å. So a thicker slab may give a lower work."]}, "run_times": ["r²SCAN relaxation of the crystal, in VASP (2 atoms): 210 s on 16 vCPUs (AMD EPYC).", "a search of cuts and their faces on the learned potential PET-MAD (12 atoms): 72 s on 16 vCPUs (AMD EPYC).", "r²SCAN relaxation of a slab, in VASP, 3 runs (12 to 24 atoms): 269 to 1,160 s each on 16 vCPUs (AMD EPYC, Intel Xeon).", "r²SCAN relaxation of a slab, from a shake, in VASP (12 atoms): 1,076 s on 16 vCPUs (AMD EPYC).", "r²SCAN single point of the closed cell, in VASP, 2 runs (12 atoms): 51 to 208 s each on 16 vCPUs (AMD EPYC).", "r²SCAN single point of a slab, in VASP, 3 runs (12 atoms): 90 to 1,543 s each on 16 vCPUs (AMD EPYC, Intel Xeon).", "r²SCAN single point of a partly opened cut, in VASP, 10 runs (12 atoms): 108 to 240 s each on 16 vCPUs (AMD EPYC).", "PBEsol relaxation of the crystal, in VASP (2 atoms): 71 s on 16 vCPUs (AMD EPYC).", "PBEsol single point of the closed cell, in VASP (12 atoms): 68 s on 16 vCPUs (AMD EPYC).", "PBEsol single point of a slab, in VASP, 2 runs (12 atoms): 104 to 112 s each on 16 vCPUs (AMD EPYC, Intel Xeon).", "PBEsol single point of a partly opened cut, in VASP (12 atoms): 88 s on 16 vCPUs (AMD EPYC).", "r²SCAN+rVV10 single point of the closed cell, in VASP (12 atoms): 254 s on 16 vCPUs (AMD EPYC).", "r²SCAN+rVV10 single point of a slab, in VASP, 2 runs (12 atoms): 218 to 306 s each on 16 vCPUs (AMD EPYC).", "r²SCAN+rVV10 single point of a partly opened cut, in VASP (12 atoms): 249 s on 16 vCPUs (AMD EPYC).", "HSE06 single point of the closed cell, in VASP (12 atoms): 347 s on 32 vCPUs (AMD EPYC).", "HSE06 single point of a slab, in VASP (12 atoms): 441 s on 32 vCPUs (Intel Xeon).", "a search of faces in a wider cell on the learned potential PET-MAD, 3 runs (24 to 48 atoms): 520 to 1,542 s each on 16 vCPUs (AMD EPYC, Intel Xeon).", "r²SCAN phonons and stiffness of the unstrained crystal, in VASP (32 atoms): 4,470 s on 32 vCPUs (AMD EPYC)."]}